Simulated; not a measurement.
{"material": "I-42m Cu₂ZnSiTe₄(001) on Fm-3m LaAs(100)", "family": "junctions of semiconductors and insulators", "design": {"substrate": "LaAs", "film": "Cu2ZnSiTe4", "fit": 1}, "method": "Our DFT code. r²SCAN+rVV10 with PAW at 480 eV and a dipole correction, on two stoichiometric slabs that meet at one interface, in vacuum. A metal's slab is about 12 Å thick, and another's about 18 to 22 Å, or less in the densest crystals. The learned potential PET-MAD, with D3, thins the strained film, relaxes each slab's far face, and searches the placings of a few stored endings. It moves a magnetic metal, and some other magnets, only as a whole, and those thin as a usual metal does. For up to three pairs of endings, DFT then relaxes up to 6 Å on each side of the interface, with the rest of the film rigid, and the same atoms of each slab alone. The values are those of the pair with the highest work of separation less the cost of its two cuts, which is the potential's less what the bare slabs gain in DFT. Band edges are the unstrained bulk crystals' in HSE06, plus spin–orbit shifts from r²SCAN in VASP where an element is as heavy as Cu (in a magnet, only with Se, Br, Te or I). They are lined up by the atoms' potentials in each slab's middle, and followed to the interface along any field there. Where a metal's carriers enter r²SCAN's own bands, they are read just behind the relaxed atoms. The crystals were relaxed once beforehand in VASP's r²SCAN+rVV10, and PET-MAD ranked their faces.", "check_against_measurements": {"summary": "The valence offsets were compared with published measurements on 103 pairs, whatever face was measured, and the conduction offsets on 40, many of them derived from measured gaps. They were 0.91 and 0.93 eV off (root mean square). Half of the valence offsets were within 0.38 eV, but 19 missed by over 1 eV, and the worst by 3.9 eV. Sorted afterwards, those with a face that is said to be made neutral by a partly filled plane, or with a warning of a field, did no better than predicting no change, and those with a gap of over 6 eV were about 1.2 eV off. The work and the dipole are unchecked. About a fifth of the library was added after this comparison: most of its magnets, ordered alloys and semimetals, every crystal of over 24 atoms, and those with Pr, Nd or a noble gas.", "properties": {"valence offset": {"bar": "missed, with a mean error in a change of 0.92 eV, against a bar of 0.35 and 1.76 for predicting no change", "least_change_taken_as_resolved": "0.95 eV"}, "conduction offset": {"bar": "missed, with a mean error in a change of 0.70 eV, against a bar of 0.35 and 1.42 for predicting no change", "least_change_taken_as_resolved": "0.95 eV"}}}, "known_limit": "Our DFT code often warns that a k-mesh, which is shifted off Γ, lacks the crystal's symmetry. For 107 bulk crystals with that warning, the HSE06 gaps were within 0.1 eV of VASP's. Its effect on the slabs is untested.", "no_result": "LaAs has no gap in HSE06 with spin–orbit coupling.", "run_times": ["structure search with the learned potential PET-MAD and D3 (64 atoms): 171 s on 16 vCPUs (AMD EPYC).", "r²SCAN+rVV10 potentials and edges of a bulk crystal in our DFT code, 2 runs (2 to 8 atoms): 5 to 8 s each on 16 vCPUs (AMD EPYC).", "HSE06 band edges of a bulk crystal in our DFT code, 2 runs (2 to 8 atoms): 5 to 17 s each on 16 vCPUs (AMD EPYC)."]}